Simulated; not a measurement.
{"formula": "Pd5Ge3", "space_group": "C2/c", "property": "Bader charges", "method": {"name": "r²SCAN, with Bader's analysis of the density", "program": "our DFT code", "known_error": "In our tests on over 100 crystals, our DFT code's and VASP's mean charges of an element differed by 0.01 e in the median, and by about 0.3 e at most, in perchlorates, where our DFT code's match a calculation with all the electrons."}, "notes": ["Sites are numbered by element in the order of the structure's list, and are given only where an element's atoms differ by 0.05 e or more.", "A Bader charge is not an oxidation state: in a salt it's usually smaller, and in an alloy it also counts how the atoms share the space.", "Our own script averages the atoms' charges, and gives any maximum of the density on a bond between two like atoms of a non-metal or metalloid to those atoms.", "Electrons between the atoms, as in an electride, count as an atom's unless the density has a maximum there."], "structure": {"cell": {"a": 11.864, "b": 7.346, "c": 6.883, "beta": 124.3}, "sites": [["Pd", "4c", 0.25, 0.25, 0], ["Pd", "8f", 0.0738, 0.1764, 0.1406], ["Pd", "8f", 0.1429, 0.431, 0.5588], ["Ge", "4e", 0, 0.6624, 0.25], ["Ge", "8f", 0.1802, 0.0889, 0.5668]], "relaxed_in": "r²SCAN", "starting_structure": "a guess, made by putting other elements into another crystal's structure, and relaxing or resizing it with learned potentials"}, "values": {"mean_charges_e": {"Pd": -0.25, "Ge": 0.42}, "charges_of_unlike_sites_e": {"Pd1": -0.22, "Pd2": -0.24, "Pd3": -0.28}, "mean_basin_volumes_Å3": {"Pd": 16.3, "Ge": 14.0}}, "ground_state": {"method": "r²SCAN", "program": "our DFT code", "energy_above_hull_meV_per_atom": 83, "magnetic_order": "none"}, "run_times": {"this_property": ["Our DFT code, r²SCAN single point with Bader charges (16 atoms, 7×7×7 k-mesh): 27 s on 16 vCPUs (AMD EPYC)."]}}